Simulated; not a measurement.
{"material": "Pm-3m Ni₃Ge(100) on I-4 Cu₂ZnSnS₄(001)", "family": "metals on semiconductors and insulators", "design": {"substrate": "Cu2ZnSnS4", "film": "Ni3Ge", "fit": 1}, "method": "One abrupt interface between two stoichiometric slabs in vacuum, at 0 K, with the film strained to the substrate. Indices are on the axes of each space group's standard setting. Each crystal was relaxed beforehand in r²SCAN+rVV10 in VASP. The learned potential PET-MAD ranked its faces and endings, and with D3 chose the arrangement, and but for magnetic metals and some other magnets set the film's thinning and inner displacements and each slab's far face, which DFT holds as they are. r²SCAN+rVV10 in our DFT code (PAW, 480 eV, dipole correction) relaxed up to 6 Å on each side of the interface, and the same atoms of each slab alone, for up to three pairs of endings. The values are those of the pair with the highest work of separation less the cost of its two cuts, which is the potential's less what the bare slabs gain in DFT. Band edges are those of the unstrained bulk crystals in HSE06, plus any spin–orbit shift from r²SCAN in VASP, lined up by the atoms' potentials in each slab's middle, and followed to the interface along any field there.", "check_against_measurements": {"summary": "The barriers were compared with published measurements on 249 pairs, whatever face was measured and with a pair's two barriers related by its measured gap, and were 0.45 eV off for electrons and 0.53 for holes (root mean square), with the largest misses on wide gaps. Their differences between two substrates under one metal beat predicting none, though for electrons only narrowly without the gaps of over 5 eV, but those between two metals on one substrate didn't: they were 0.44 eV off against 0.38, though 70% of those measured at 0.2 eV or more had the right sign. The works were compared with those of 62 pairs, mostly from liquid drops on ceramics or glass and then raised by 28% (the median by which the solid metals' calculated surface energies exceed their liquids' measured surface tensions), and were 0.76 J/m² too high on average, most of all on nitrides, SiC and diamond, and their differences were worse than predicting none (1.04 against 0.54 J/m²). The dipole is unchecked. Where two metals' barriers were calculated to differ by 0.65 eV or more, the measured difference was typically a third of that, so a ranking of metals is the calculation's, and may not hold in real contacts. The 25 electron barriers that were calculated at 0.6 eV or less, with 1.5 eV or more for holes, were 0.5 eV too low on average. About a fifth of the library was added after this comparison: most of its magnets, ordered alloys and semimetals, every crystal of over 24 atoms, and those with Pr, Nd or a noble gas. Eleven electron barriers with those metals, seven of them Cr's, were then 0.77 eV off, or 0.43 without Cr on BN, which was 2.2 eV too low. Three more were stopped unfinished.", "properties": {"electron barrier": {"bar": "missed, with an error in a change of substrate of 0.63 eV, against a bar of 0.40 and 1.31 for predicting no change", "least_change_taken_as_resolved": "0.65 eV"}, "hole barrier": {"bar": "missed, with an error in a change of substrate of 0.80 eV, against a bar of 0.40 and 1.71 for predicting no change", "least_change_taken_as_resolved": "0.8 eV"}}, "failed": {"a barrier's change between two metals on one substrate": "an error of 0.44 eV, against a bar of 0.40 and 0.38 for predicting no change", "work of separation": "an error in a change of 1.04 J/m², against a bar of 0.45 and 0.54 for predicting no change"}}, "warnings": ["Nothing tests how far the two crystals would react in time, or whether this interface could be grown. Other faces, endings or oxygen contents can give very different values."], "caution": "Some of these results are doubtful; see the notes after them.", "substrate": {"formula": "Cu2ZnSnS4", "space_group": "I-4", "lattice_lengths_A": [5.396, 5.396, 10.769], "face": "(001)", "cells_in_the_ending": 2, "outer_planes_before_relaxing": "CuSn, S₄ at 1.4 Å, Cu₂Zn₂ at 2.7 Å", "on_the_relaxed_bare_face": "each element's outermost atom lies at a depth of 0.0 Å for Sn, 1.1 Å for Cu, 1.3 Å for S and 2.7 Å for Zn", "hse06_gap_eV": 1.33, "r2scan_rvv10_gap_without_spin_orbit_coupling_eV": 0.49, "spin_orbit_coupling_included": true, "bare_ionisation_energy_eV": 5.1, "bare_electron_affinity_eV": 3.77}, "film": {"formula": "Ni3Ge", "space_group": "Pm-3m", "lattice_lengths_A": [3.523, 3.523, 3.523], "face": "(100)", "cells_in_the_ending": 1, "outer_planes_before_relaxing": "Ni₂, NiGe at 1.8 Å", "on_the_relaxed_bare_face": "each element's outermost atom lies at a depth of 0.0 Å for Ni and 1.7 Å for Ge", "note": "The lattice lengths are the unstrained crystal's, and the bare levels the strained film's.", "bare_work_function_eV": 5.19}, "fit": "5 cells of Ni₃Ge(100) on 2 of Cu₂ZnSnS₄(001), with [02-1] along [110], in 58.2 Å² and 160 atoms; the film is strained by −3.1% and −3.1% in the plane and +3.1% along its normal", "values": {"electron_barrier_eV": 0.14, "hole_barrier_eV": 1.19, "work_of_separation_J_per_m2": 3.5, "shortest_distance_across_A": 2.15, "interface_dipole_eV": 1.28}, "standard_errors": {"electron_barrier_eV": 0.2, "hole_barrier_eV": 0.2, "interface_dipole_eV": 0.2}, "definitions": {"electron_barrier_eV": "The substrate's conduction edge less the Fermi level.", "hole_barrier_eV": "The Fermi level less the substrate's valence edge.", "work_of_separation_J_per_m2": "The energy to part the interface into two relaxed slabs, with the film still strained.", "shortest_distance_across_A": "The shortest distance between an atom of the substrate and one of the film.", "interface_dipole_eV": "How far joining raises the film's levels against the substrate's, from where a common vacuum level puts them.", "standard_errors": "Rough allowances for tied endings, a field in a slab, charge in r²SCAN's bands or a semimetal's gap on the k-mesh. They aren't statistical, and leave out the method's own error."}, "search": ["the learned potential PET-MAD, with D3's dispersion, relaxed 64 placings of 4 pairs of endings, and has a work of separation of 3.34 J/m² for this one", "Cu₂ZnSnS₄(001) is made neutral by a partly filled outer plane, and ends, before relaxing and in 2 cells of its face, in CuSn, S₄ at 1.4 Å, Cu₂Zn₂ at 2.7 Å", "Ni₃Ge ends, before relaxing and in one cell of its face, in Ni₂, NiGe at 1.8 Å"], "other_endings": ["in the same DFT with Cu₂ZnSnS₄ ending in CuZn, S₄ at 1.3 Å, Cu₂Sn₂ at 2.7 Å, which ranks 0.38 J/m² behind: electron barrier 0.60 eV, hole barrier 0.73 eV, dipole +0.28 eV and work of separation 3.15 J/m², with a bare ionisation energy of 5.64 eV for Cu₂ZnSnS₄ and Ni–S nearest across (its joined cell's furthest atom, of Zn, moved 1.86 Å; less sure, for a rearranged joined cell, a rearranged bare slab and the start of a reaction or of mixing)"], "bonding": "shortest distance across 2.15 Å (Ni–S, the film's atom first); contacts within 1.17 times their covalent radii and 0.7 Å of both atoms' shortest: Ni–S 27.5 per nm² at 2.15–2.22 Å, Ni–Cu 6.9 per nm² at 2.53–2.60 Å, Ni–Sn 6.9 per nm² at 2.54–2.69 Å", "structure": {"cell_A": [[5.396, 5.396, 0.0], [-5.396, 5.396, 0.0], [0.0, 0.0, 53.76]], "symbols": "Cu Sn S S S S Cu Zn Cu Zn S S S S Cu Sn Cu Sn S S S S Cu Zn Cu Zn S S S S Cu Sn Cu Sn S S S S Cu Zn Cu Zn S S S S Cu Sn Cu Sn S S S S Cu Zn Cu Zn S S S S Cu Sn Cu Sn S S S S Cu Zn Cu Zn S S S S Cu Sn Ni Ge Ni Ni Ni Ge Ni Ni Ni Ge Ni Ni Ni Ge Ni Ni Ni Ge Ni Ni Ni Ge Ni Ni Ni Ge Ni Ni Ni Ge Ni Ni Ni Ge Ni Ni Ni Ge Ni Ni Ni Ge Ni Ni Ni Ge Ni Ni Ni Ge Ni Ni Ni Ge Ni Ni Ni Ge Ni Ni Ni Ge Ni Ni Ni Ge Ni Ni Ni Ge Ni Ni Ni Ge Ni Ni Ni Ge Ni Ni", "substrate_atoms": 80, "positions_from_the_learned_potential_A": [[-0.12, 2.83, 7.76], [-2.01, 4.81, 6.84], [1.45, 4.24, 7.96], [-1.2, 6.82, 8.04], [-4.05, 4.08, 8.06], [3.94, 6.59, 7.96], [0.04, 0.1, 9.23], [2.67, 2.72, 9.13], [-0.03, 5.34, 9.29], [2.62, 7.96, 9.22], [4.02, 4.16, 10.58], [-3.95, 6.68, 10.63], [-1.45, 4.07, 10.65], [1.37, 6.59, 10.67], [2.74, 5.36, 12.01], [-0.01, 8.1, 11.96], [-2.69, 5.39, 12.01], [0.01, 2.69, 11.97], [3.97, 6.7, 13.41], [-3.97, 4.09, 13.41], [-1.43, 6.7, 13.41], [1.43, 4.09, 13.41], [2.7, 2.7, 14.71], [-5.4, 5.4, 14.71], [-2.7, 2.7, 14.71], [0.0, 5.4, 14.71], [1.31, 1.43, 16.01], [-1.31, 9.36, 16.01], [1.31, 6.82, 16.01], [-1.31, 3.97, 16.01], [0.0, 2.7, 17.4], [-2.7, 5.4, 17.4], [0.0, 8.09, 17.4], [2.7, 5.4, 17.4], [1.27, 4.0, 18.79], [-1.27, 6.79, 18.79], [1.27, 9.4, 18.79], [-1.27, 1.39, 18.79], [0.0, 0.0, 20.09], [2.7, 2.7, 20.09], [0.0, 5.4, 20.09], [-2.7, 2.7, 20.09], [4.0, 4.13, 21.39], [-4.0, 6.67, 21.39], [-1.39, 4.13, 21.39], [1.39, 6.67, 21.39], [2.7, 5.4, 22.78], [0.0, 8.09, 22.78], [-2.7, 5.4, 22.78], [0.0, 2.7, 22.78], [3.97, 6.7, 24.18], [-3.97, 4.09, 24.18], [-1.43, 6.7, 24.18], [1.43, 4.09, 24.18], [2.7, 2.7, 25.48], [0.0, 0.0, 25.48], [-2.7, 2.7, 25.48], [0.0, 5.4, 25.48], [1.31, 1.43, 26.78], [-1.31, 9.36, 26.78], [1.31, 6.82, 26.78], [-1.31, 3.97, 26.78], [0.05, 2.73, 28.21], [-2.78, 5.28, 28.15], [-0.03, 8.05, 28.18], [2.78, 5.49, 28.14], [1.29, 4.17, 29.54], [-1.28, 6.67, 29.52], [1.12, 9.37, 29.67], [-1.35, 1.59, 29.66], [0.25, 0.44, 30.75], [2.23, 2.23, 30.42], [-0.47, 4.99, 30.88], [2.49, 8.07, 31.06], [5.14, 5.44, 32.94], [-1.4, 7.65, 32.9], [-2.09, 4.38, 32.54], [1.85, 6.57, 32.81], [-3.44, 6.39, 32.47], [0.71, 3.28, 32.43], [5.09, 5.46, 46.92], [-1.38, 2.23, 46.91], [0.24, 1.69, 45.14], [3.47, 6.0, 45.13], [5.09, 5.46, 43.32], [-1.38, 2.23, 43.31], [0.24, 1.69, 41.52], [3.47, 6.0, 41.52], [5.09, 5.46, 39.7], [-1.38, 2.23, 39.7], [0.23, 1.69, 37.89], [3.46, 6.01, 37.91], [5.04, 5.45, 36.13], [-1.4, 2.22, 36.07], [0.24, 1.67, 34.32], [3.47, 6.04, 34.2], [-2.46, 4.38, 46.92], [-3.54, 6.54, 46.91], [-1.92, 6.0, 45.14], [-4.08, 4.92, 45.13], [-2.46, 4.38, 43.32], [-3.54, 6.54, 43.31], [-1.92, 6.0, 41.52], [-4.08, 4.92, 41.52], [-2.46, 4.38, 39.7], [-3.54, 6.54, 39.7], [-1.92, 6.0, 37.9], [-4.09, 4.93, 37.9], [-2.47, 4.39, 36.12], [-3.54, 6.54, 36.11], [-1.9, 5.98, 34.31], [-4.07, 4.91, 34.37], [-1.38, 7.62, 46.92], [2.94, 4.38, 46.91], [-0.84, 9.24, 45.14], [2.39, 2.77, 45.13], [-1.39, 7.62, 43.32], [2.93, 4.38, 43.31], [-0.84, 9.24, 41.52], [2.39, 2.76, 41.52], [-1.38, 7.62, 39.7], [2.93, 4.38, 39.7], [-0.85, 9.23, 37.91], [2.39, 2.76, 37.88], [-1.33, 7.61, 36.12], [2.92, 4.38, 36.07], [-0.85, 9.25, 34.29], [2.4, 2.75, 34.32], [1.85, 6.54, 46.92], [0.78, 8.7, 46.91], [2.39, 8.16, 45.14], [0.24, 7.08, 45.13], [1.85, 6.54, 43.32], [0.77, 8.7, 43.31], [2.39, 8.16, 41.52], [0.24, 7.08, 41.52], [1.85, 6.54, 39.7], [0.77, 8.7, 39.7], [2.39, 8.16, 37.91], [0.25, 7.07, 37.9], [1.86, 6.56, 36.08], [0.79, 8.7, 36.09], [2.4, 8.21, 34.24], [0.25, 7.1, 34.23], [0.78, 3.31, 46.92], [-0.3, 5.46, 46.91], [1.31, 4.92, 45.14], [-0.84, 3.84, 45.13], [0.77, 3.31, 43.32], [-0.3, 5.46, 43.31], [1.31, 4.92, 41.52], [-0.84, 3.84, 41.52], [0.77, 3.3, 39.7], [-0.3, 5.46, 39.7], [1.32, 4.92, 37.89], [-0.84, 3.85, 37.9], [0.76, 3.32, 36.07], [-0.29, 5.46, 36.07], [1.33, 4.93, 34.24], [-0.86, 3.84, 34.3]], "relaxed_positions_A": [[-0.12, 2.83, 7.76], [-2.01, 4.81, 6.84], [1.45, 4.24, 7.96], [-1.2, 6.82, 8.04], [-4.05, 4.08, 8.06], [3.94, 6.59, 7.96], [0.04, 0.1, 9.23], [2.67, 2.72, 9.13], [-0.03, 5.34, 9.29], [2.62, 7.96, 9.22], [4.02, 4.16, 10.58], [-3.95, 6.68, 10.63], [-1.45, 4.07, 10.65], [1.37, 6.59, 10.67], [2.74, 5.36, 12.01], [-0.01, 8.1, 11.96], [-2.69, 5.39, 12.01], [0.01, 2.69, 11.97], [3.97, 6.7, 13.41], [-3.97, 4.09, 13.41], [-1.43, 6.7, 13.41], [1.43, 4.09, 13.41], [2.7, 2.7, 14.71], [-5.4, 5.4, 14.71], [-2.7, 2.7, 14.71], [0.0, 5.4, 14.71], [1.31, 1.43, 16.01], [-1.31, 9.36, 16.01], [1.31, 6.82, 16.01], [-1.31, 3.97, 16.01], [0.0, 2.7, 17.4], [-2.7, 5.4, 17.4], [0.0, 8.09, 17.4], [2.7, 5.4, 17.4], [1.27, 4.0, 18.79], [-1.27, 6.79, 18.79], [1.27, 9.4, 18.79], [-1.27, 1.39, 18.79], [0.0, 0.0, 20.09], [2.7, 2.7, 20.09], [0.0, 5.4, 20.09], [-2.7, 2.7, 20.09], [4.0, 4.13, 21.39], [-4.0, 6.67, 21.39], [-1.39, 4.13, 21.39], [1.39, 6.67, 21.39], [2.7, 5.4, 22.78], [0.0, 8.09, 22.78], [-2.7, 5.4, 22.78], [0.0, 2.7, 22.78], [3.97, 6.7, 24.18], [-3.97, 4.09, 24.18], [-1.43, 6.7, 24.18], [1.43, 4.09, 24.18], [2.7, 2.7, 25.48], [0.0, 0.0, 25.48], [-2.7, 2.7, 25.48], [0.0, 5.4, 25.48], [1.31, 1.43, 26.78], [-1.31, 9.36, 26.78], [1.31, 6.82, 26.78], [-1.31, 3.97, 26.78], [0.05, 2.76, 28.24], [-2.7, 5.38, 28.13], [0.05, 8.14, 28.17], [2.81, 5.52, 28.16], [1.6, 3.94, 29.51], [-1.12, 6.66, 29.51], [1.27, 9.44, 29.62], [-1.35, 1.59, 29.66], [0.41, 0.55, 30.5], [2.42, 2.06, 30.69], [-0.21, 4.85, 30.45], [3.19, 8.88, 30.92], [4.71, 5.5, 33.12], [-1.76, 7.7, 33.14], [-2.81, 4.36, 33.14], [1.46, 6.52, 33.12], [-3.94, 6.5, 32.59], [0.22, 3.41, 32.55], [4.72, 5.49, 47.17], [-1.75, 2.25, 47.16], [-0.14, 1.71, 45.39], [3.1, 6.03, 45.39], [4.72, 5.49, 43.57], [-1.76, 2.25, 43.56], [-0.14, 1.71, 41.77], [3.1, 6.03, 41.77], [4.72, 5.49, 39.95], [-1.76, 2.25, 39.95], [-0.13, 1.72, 38.13], [3.1, 6.03, 38.13], [4.71, 5.49, 36.33], [-1.76, 2.25, 36.33], [-0.16, 1.72, 34.49], [3.08, 6.02, 34.47], [-2.83, 4.41, 47.17], [-3.91, 6.57, 47.16], [-2.29, 6.03, 45.39], [-4.45, 4.95, 45.39], [-2.84, 4.41, 43.57], [-3.91, 6.57, 43.56], [-2.3, 6.03, 41.77], [-4.45, 4.95, 41.77], [-2.83, 4.41, 39.95], [-3.91, 6.57, 39.95], [-2.3, 6.03, 38.13], [-4.46, 4.95, 38.14], [-2.86, 4.43, 36.35], [-3.92, 6.58, 36.32], [-2.29, 6.04, 34.47], [-4.46, 4.94, 34.51], [-1.76, 7.65, 47.17], [2.56, 4.41, 47.16], [-1.22, 9.27, 45.39], [2.02, 2.79, 45.39], [-1.76, 7.65, 43.57], [2.56, 4.41, 43.56], [-1.22, 9.27, 41.77], [2.02, 2.79, 41.77], [-1.76, 7.65, 39.95], [2.56, 4.41, 39.95], [-1.22, 9.26, 38.13], [2.02, 2.79, 38.12], [-1.74, 7.64, 36.33], [2.55, 4.4, 36.31], [-1.22, 9.28, 34.51], [2.0, 2.81, 34.48], [1.48, 6.57, 47.17], [0.4, 8.73, 47.16], [2.02, 8.19, 45.39], [-0.14, 7.11, 45.39], [1.48, 6.57, 43.57], [0.4, 8.73, 43.56], [2.02, 8.19, 41.77], [-0.14, 7.11, 41.77], [1.48, 6.57, 39.95], [0.4, 8.73, 39.95], [2.02, 8.19, 38.13], [-0.13, 7.1, 38.13], [1.48, 6.56, 36.33], [0.4, 8.73, 36.33], [2.02, 8.16, 34.51], [-0.13, 7.12, 34.48], [0.4, 3.33, 47.17], [-0.67, 5.49, 47.16], [0.94, 4.95, 45.39], [-1.22, 3.87, 45.39], [0.4, 3.33, 43.57], [-0.68, 5.49, 43.56], [0.94, 4.95, 41.77], [-1.22, 3.87, 41.77], [0.4, 3.33, 39.95], [-0.68, 5.49, 39.95], [0.95, 4.95, 38.13], [-1.21, 3.87, 38.12], [0.41, 3.34, 36.31], [-0.68, 5.49, 36.33], [0.91, 4.94, 34.47], [-1.24, 3.87, 34.57]], "largest_force_eV_per_A": 0.022}, "notes_on_the_results": {"known_limit": "Against measurements of liquid metals on crystals with a gap, this method's works of separation did worse than predicting no change. They are those of ideal, clean faces, and can be many times the measured ones, above all on diamond, SiC and nitrides. Our DFT code often warns that a k-mesh, which is shifted off Γ, lacks the crystal's symmetry. For 107 bulk crystals with that warning, the HSE06 gaps were within 0.1 eV of VASP's. Its effect on the slabs is untested. ", "warnings": ["Alone, the slab of Cu₂ZnSnS₄ carries a field, by which its bare levels were moved 0.21 eV.", "Alone, the slab of Cu₂ZnSnS₄ has states deep in its gap, as a face that isn't fully reconstructed does. Its bare levels, the dipole and the work may therefore be far from a real surface's, and so may the line-up where the crystals hardly bond.", "The Fermi level has reached r²SCAN's own conduction band, whose carriers hold it back, so the barriers are less sure. The edges are read just behind the relaxed atoms.", "The joined cell has rearranged, moving an atom of S in Cu₂ZnSnS₄ by 2.7 Å, and another search could end elsewhere.", "The crystals have begun to react or mix, and the values include that. These atoms have lost at least half of their shortest bonds to their own crystal, and are bonded to the other: 2 S of Cu₂ZnSnS₄ (from Cu to Ni), 1 S of Cu₂ZnSnS₄ (from Zn to Ni) and 1 Sn of Cu₂ZnSnS₄ (from S to Ni).", "Alone, the slab of Cu₂ZnSnS₄ has rearranged, moving an atom of Sn by 1.3 Å. Its bare levels are that slab's, and the work is measured against it."]}, "run_times": ["structure search with the learned potential PET-MAD and D3 (160 atoms): 976 s on 16 vCPUs (AMD EPYC).", "r²SCAN+rVV10 potentials and edges of a bulk crystal in our DFT code (8 atoms): 14 s on 16 vCPUs (AMD EPYC).", "HSE06 band edges of a bulk crystal in our DFT code (8 atoms): 19 s on 16 vCPUs (AMD EPYC).", "r²SCAN+rVV10 relaxation of a slab in our DFT code, 5 runs (80 to 160 atoms): 54 to 3,821 s each on 16 vCPUs (AMD EPYC, Intel Xeon).", "r²SCAN+rVV10 single point of a slab in our DFT code, 5 runs (80 to 160 atoms): 96 to 1,318 s each on 16 vCPUs (AMD EPYC, Intel Xeon)."]}